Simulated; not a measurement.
{"series": "On the (111) face of a bixbyite oxide, SnCl₄ converts the oxide: a metal atom leaves with Cl ligands, and the rest of the reagent stays", "what_changes": "the compound", "about": "These values are gathered from the members' own records, and the series may have further members that aren't given here. A pair of members is compared in the methods that have both. The methods disagree on it if two put it in opposite orders, each by more than any stated margin, and it's otherwise too close to tell if one is within that margin. Signs are counted likewise. A percentage is null where the mean size is within the margin. Agreement between methods doesn't show that they're right.", "quantities": [{"quantity": "the energy of the conversion, in eV", "methods_and_checks": ["A model of a step in thermal atomic layer etching. Materials and reagents are varied systematically, so this pair needn't be a known or workable etch. Each value is the energy of its equation's right side less the left, so a large positive one is a very unfavourable step. What isn't in square brackets is a gas. Each gas is the one written molecule, though some would condense or form dimers, as those of Al and Ga do strongly. A conversion counts from the free reagent and the bare surface, so it includes the binding of all that stays. The merely adsorbed reagent may lie far lower, so a negative value doesn't show that the oxide is etched. Plane-wave PAW DFT, with no zero-point terms. Learned potentials proposed the structures, r²SCAN+rVV10 converged them, and any other method is a single point on those. RPBE has no dispersion term, so can put a state that dispersion binds, as it does a large adsorbed molecule, far too high. This sort of step hasn't been checked against measurements on surfaces. With two or more ligands on the atom, one search alone can miss a far lower form. "], "members": [{"member": "In₂O₃", "note": "[surface] + SnCl₄ → [converted surface, 1 Cl] + InCl₃.", "r²SCAN+rVV10": -1.06, "HSE06-D3(BJ)": -1.1, "rev-vdW-DF2": -0.93, "RPBE": -0.71, "ωB97M-V": -1.13}, {"member": "Y₂O₃", "note": "[surface] + SnCl₄ → [converted surface, 1 Cl] + YCl₃.", "r²SCAN+rVV10": -0.7, "HSE06-D3(BJ)": -0.57, "rev-vdW-DF2": -0.38, "RPBE": -0.34, "ωB97M-V": -0.73}], "agreement": {"margin": 0.03, "all methods but RPBE": {"on_each_member's_sign": {"agree": 2, "disagree": 0}, "on_each_pair's_order": {"agree": 1, "disagree": 0}}, "all methods": {"on_each_member's_sign": {"agree": 2, "disagree": 0}, "on_each_pair's_order": {"agree": 1, "disagree": 0}}, "HSE06-D3(BJ) against r²SCAN+rVV10": {"on_each_member's_sign": {"agree": 2, "disagree": 0}, "on_each_pair's_order": {"agree": 1, "disagree": 0}, "mean_difference": 0.045, "mean_absolute_difference_as_percent_of_the_mean_size": 9.7, "mean_absolute_difference_in_changes_between_members_as_percent_of_their_mean_size": 47.2}, "rev-vdW-DF2 against r²SCAN+rVV10": {"on_each_member's_sign": {"agree": 2, "disagree": 0}, "on_each_pair's_order": {"agree": 1, "disagree": 0}, "mean_difference": 0.225, "mean_absolute_difference_as_percent_of_the_mean_size": 25.6, "mean_absolute_difference_in_changes_between_members_as_percent_of_their_mean_size": 52.8}, "ωB97M-V against r²SCAN+rVV10": {"on_each_member's_sign": {"agree": 2, "disagree": 0}, "on_each_pair's_order": {"agree": 1, "disagree": 0}, "mean_difference": -0.05, "mean_absolute_difference_as_percent_of_the_mean_size": 5.7, "mean_absolute_difference_in_changes_between_members_as_percent_of_their_mean_size": 11.1}, "RPBE against r²SCAN+rVV10": {"on_each_member's_sign": {"agree": 2, "disagree": 0}, "on_each_pair's_order": {"agree": 1, "disagree": 0}, "mean_difference": 0.355, "mean_absolute_difference_as_percent_of_the_mean_size": 40.3, "mean_absolute_difference_in_changes_between_members_as_percent_of_their_mean_size": 2.8}}}]}